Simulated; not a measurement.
{"material": "R-3m Bi₂GeTe₄(0001) on F-43m InP(111)B", "family": "junctions of semiconductors and insulators", "design": {"substrate": "InP", "film": "Bi2GeTe4", "fit": 1}, "method": "One abrupt interface between two stoichiometric slabs in vacuum, at 0 K, with the film strained to the substrate. Indices are on the axes of each space group's standard setting. Each crystal was relaxed beforehand in r²SCAN+rVV10 in VASP. The learned potential PET-MAD ranked its faces and endings, and with D3 chose the arrangement, and but for magnetic metals and some other magnets set the film's thinning and inner displacements and each slab's far face, which DFT holds as they are. r²SCAN+rVV10 in our DFT code (PAW, 480 eV, dipole correction) relaxed up to 6 Å on each side of the interface, and the same atoms of each slab alone, for up to three pairs of endings. The values are those of the pair with the highest work of separation less the cost of its two cuts, which is the potential's less what the bare slabs gain in DFT. Band edges are those of the unstrained bulk crystals in HSE06, plus any spin–orbit shift, lined up by the atoms' potentials in each slab's middle, and followed to the interface along any field there. The spin–orbit shifts of Bi₂GeTe₄ are HSE06's own, on that build. They're how far the whole zone's edges move, against the mean potential, when the coupling is turned on. The spin–orbit shifts of InP are from r²SCAN in VASP.", "check_against_measurements": {"summary": "The valence offsets were compared with published measurements on 103 pairs, whatever face was measured, and the conduction offsets on 40, many of them derived from measured gaps. They were 0.91 and 0.93 eV off (root mean square). Half of the valence offsets were within 0.38 eV, but 19 missed by over 1 eV, and the worst by 3.9 eV. Sorted afterwards, those with a face that is said to be made neutral by a partly filled plane, or with a warning of a field, did no better than predicting no change, and those with a gap of over 6 eV were about 1.2 eV off. The work and the dipole are unchecked. About a fifth of the library was added after this comparison: most of its magnets, ordered alloys and semimetals, every crystal of over 24 atoms, and those with Pr, Nd or a noble gas.", "properties": {"valence offset": {"bar": "missed, with a mean error in a change of 0.92 eV, against a bar of 0.35 and 1.76 for predicting no change", "least_change_taken_as_resolved": "0.95 eV"}, "conduction offset": {"bar": "missed, with a mean error in a change of 0.70 eV, against a bar of 0.35 and 1.42 for predicting no change", "least_change_taken_as_resolved": "0.95 eV"}}}, "known_limit": "Our DFT code often warns that a k-mesh, which is shifted off Γ, lacks the crystal's symmetry. For 107 bulk crystals with that warning, the HSE06 gaps were within 0.1 eV of VASP's. Its effect on the slabs is untested.", "warnings": ["Nothing tests how far the two crystals would react in time, or whether this interface could be grown. Other faces, endings or oxygen contents can give very different values."], "caution": "Some of these results are doubtful; see the notes after them.", "substrate": {"formula": "InP", "space_group": "F-43m", "lattice_lengths_A": [5.886, 5.886, 5.886], "face": "(111)B", "cells_in_the_ending": 4, "outer_planes_before_relaxing": "In, P₄ at 2.5 Å", "on_the_relaxed_bare_face": "each element's outermost atom lies at a depth of 0.0 Å for In and 1.0 Å for P", "hse06_gap_eV": 1.38, "r2scan_rvv10_gap_without_spin_orbit_coupling_eV": 1.06, "spin_orbit_coupling_included": true, "bare_ionisation_energy_eV": 5.09, "bare_electron_affinity_eV": 3.71}, "film": {"formula": "Bi2GeTe4", "space_group": "R-3m", "lattice_lengths_A": [4.333, 4.333, 42.277], "face": "(0001)", "cells_in_the_ending": 1, "outer_planes_before_relaxing": "Te, Bi at 1.7 Å", "on_the_relaxed_bare_face": "each element's outermost atom lies at a depth of 0.0 Å for Te, 1.8 Å for Bi and 5.7 Å for Ge", "note": "The lattice lengths are the unstrained crystal's, and the bare levels the strained film's.", "hse06_gap_eV": 0.11, "r2scan_rvv10_gap_without_spin_orbit_coupling_eV": 0.88, "spin_orbit_coupling_included": true, "bare_ionisation_energy_eV": 4.98, "bare_electron_affinity_eV": 4.87}, "fit": "4 cells of Bi₂GeTe₄(0001) on 4 of InP(111)B, with [11-20] along [10-1], in 60.0 Å² and 112 atoms; the film is strained by −3.9% and −3.9% in the plane and +4.4% along its normal", "values": {"valence_offset_eV": null, "conduction_offset_eV": null, "work_of_separation_J_per_m2": 0.43, "shortest_distance_across_A": 3.16, "interface_dipole_eV": null, "alignment": null}, "standard_errors": {}, "definitions": {"valence_offset_eV": "The film's valence edge less the substrate's.", "conduction_offset_eV": "The film's conduction edge less the substrate's.", "work_of_separation_J_per_m2": "The energy to part the interface into two relaxed slabs, with the film still strained.", "shortest_distance_across_A": "The shortest distance between an atom of the substrate and one of the film.", "interface_dipole_eV": "How far joining raises the film's levels against the substrate's, from where a common vacuum level puts them."}, "search": ["the learned potential PET-MAD, with D3's dispersion, relaxed 32 placings of 2 pairs of endings, and has a work of separation of 0.47 J/m² for this one", "InP(111)B is made neutral by a partly filled outer plane, and ends, before relaxing and in 4 cells of its face, in In, P₄ at 2.5 Å", "Bi₂GeTe₄ ends, before relaxing and in one cell of its face, in Te, Bi at 1.7 Å"], "other_endings": null, "bonding": "shortest distance across 3.16 Å (Te–In, the film's atom first); contacts within 1.17 times their covalent radii and 0.7 Å of both atoms' shortest: Te–In 5.0 per nm² at 3.16–3.23 Å", "structure": {"cell_A": [[8.324, 0.0, 0.0], [-4.162, 7.209, 0.0], [0.0, 0.0, 64.0]], "symbols": "In In In P P P P In In In In P P P P In In In In P P P P In In In In P P P P In In In In P P P P In In In In P P P P In In In In P P P P In Te Bi Te Ge Te Bi Te Te Bi Te Ge Te Bi Te Te Bi Te Ge Te Bi Te Te Bi Te Ge Te Bi Te Te Bi Te Ge Te Bi Te Te Bi Te Ge Te Bi Te Te Bi Te Ge Te Bi Te Te Bi Te Ge Te Bi Te", "substrate_atoms": 56, "positions_from_the_learned_potential_A": [[2.25, 5.92, 6.93], [4.17, 2.57, 6.93], [-2.22, 5.92, 6.93], [-1.82, 3.46, 7.05], [0.01, 0.29, 7.05], [1.84, 3.46, 7.04], [0.01, 7.2, 7.12], [0.01, 0.02, 9.63], [-2.06, 3.59, 9.64], [0.01, 7.21, 9.73], [2.07, 3.6, 9.63], [0.01, 4.8, 10.52], [2.08, 1.21, 10.52], [4.17, 4.81, 10.5], [6.26, 1.2, 10.52], [2.08, 1.2, 13.06], [-0.0, 4.81, 13.06], [6.24, 1.2, 13.06], [4.16, 4.81, 13.06], [2.08, 6.01, 13.91], [4.16, 2.4, 13.91], [-2.08, 6.01, 13.91], [0.0, 2.4, 13.91], [4.16, 2.4, 16.46], [2.08, 6.01, 16.46], [-0.0, 2.4, 16.46], [-2.08, 6.01, 16.46], [0.0, 0.0, 17.31], [-2.08, 3.6, 17.31], [4.16, 0.0, 17.31], [2.08, 3.6, 17.31], [-2.08, 3.6, 19.86], [-0.0, 0.0, 19.86], [2.08, 3.6, 19.86], [4.16, 0.0, 19.86], [2.08, 1.2, 20.71], [-0.0, 4.81, 20.71], [6.24, 1.2, 20.71], [4.16, 4.81, 20.71], [0.0, 4.81, 23.26], [2.08, 1.2, 23.26], [4.16, 4.81, 23.26], [6.24, 1.2, 23.26], [4.16, 2.4, 24.25], [2.09, 6.01, 24.03], [-0.0, 2.4, 24.03], [-2.08, 6.01, 24.03], [2.19, 6.07, 26.57], [4.16, 2.4, 26.97], [-2.2, 6.07, 26.57], [-0.01, 2.27, 26.57], [-1.96, 3.67, 27.51], [4.16, 7.2, 27.67], [1.95, 3.67, 27.5], [-0.0, 7.06, 27.5], [0.01, 4.8, 28.99], [-2.06, 3.59, 57.07], [2.1, 5.99, 55.25], [0.02, 4.79, 53.06], [-2.07, 3.58, 51.37], [2.1, 5.99, 49.66], [0.02, 4.79, 47.49], [-2.07, 3.59, 45.66], [0.02, 2.39, 42.37], [0.02, 4.79, 40.54], [-2.07, 3.59, 38.36], [-2.07, 5.99, 36.66], [0.02, 4.79, 34.97], [-2.07, 3.59, 32.74], [-2.11, 6.02, 30.95], [2.1, 3.59, 57.07], [-2.06, 5.99, 55.25], [4.18, 4.79, 53.06], [2.1, 3.58, 51.37], [-2.07, 5.99, 49.66], [4.18, 4.79, 47.49], [2.1, 3.59, 45.66], [4.18, 2.39, 42.37], [4.18, 4.79, 40.54], [2.1, 3.59, 38.36], [2.1, 5.99, 36.66], [4.18, 4.78, 34.95], [2.1, 3.59, 32.73], [2.14, 6.02, 30.95], [-4.14, 7.19, 57.07], [4.18, 2.39, 55.25], [2.1, 1.18, 53.06], [-4.15, 7.19, 51.37], [4.18, 2.38, 49.66], [2.1, 1.18, 47.49], [-4.15, 7.19, 45.66], [-2.07, 5.99, 42.37], [2.1, 1.18, 40.54], [-4.15, 7.19, 38.36], [0.02, 2.38, 36.66], [2.1, 1.19, 34.95], [-4.15, 7.19, 32.94], [0.02, 2.34, 30.95], [0.02, 7.19, 57.07], [0.02, 2.39, 55.25], [6.26, 1.18, 53.06], [0.02, 7.19, 51.37], [0.01, 2.38, 49.66], [6.26, 1.18, 47.49], [0.01, 7.19, 45.66], [2.1, 5.99, 42.37], [6.26, 1.18, 40.54], [0.02, 7.19, 38.36], [4.18, 2.38, 36.66], [6.25, 1.19, 34.96], [0.02, 7.19, 32.73], [4.18, 2.39, 30.91]], "relaxed_positions_A": [[2.25, 5.92, 6.93], [4.17, 2.57, 6.93], [-2.22, 5.92, 6.93], [-1.82, 3.46, 7.05], [0.01, 0.29, 7.05], [1.84, 3.46, 7.04], [0.01, 7.2, 7.12], [0.01, 0.02, 9.63], [-2.06, 3.59, 9.64], [0.01, 7.21, 9.73], [2.07, 3.6, 9.63], [0.01, 4.8, 10.52], [2.08, 1.21, 10.52], [4.17, 4.81, 10.5], [6.26, 1.2, 10.52], [2.08, 1.2, 13.06], [0.0, 4.81, 13.06], [6.24, 1.2, 13.06], [4.16, 4.81, 13.06], [2.08, 6.01, 13.91], [4.16, 2.4, 13.91], [-2.08, 6.01, 13.91], [0.0, 2.4, 13.91], [4.16, 2.4, 16.46], [2.08, 6.01, 16.46], [0.0, 2.4, 16.46], [-2.08, 6.01, 16.46], [0.0, 0.0, 17.31], [-2.08, 3.6, 17.31], [4.16, 0.0, 17.31], [2.08, 3.6, 17.31], [-2.08, 3.6, 19.86], [0.0, 0.0, 19.86], [2.08, 3.6, 19.86], [4.16, 0.0, 19.86], [2.08, 1.2, 20.71], [0.0, 4.81, 20.71], [6.24, 1.2, 20.71], [4.16, 4.81, 20.71], [0.0, 4.81, 23.26], [2.08, 1.2, 23.26], [4.16, 4.81, 23.26], [6.24, 1.2, 23.26], [4.16, 2.4, 24.28], [2.09, 6.01, 24.05], [0.0, 2.4, 24.05], [-2.09, 6.01, 24.04], [2.21, 6.09, 26.57], [4.15, 2.41, 26.97], [-2.22, 6.09, 26.57], [-0.0, 2.24, 26.57], [-1.96, 3.67, 27.51], [4.16, 7.21, 27.74], [1.94, 3.68, 27.52], [-0.0, 7.07, 27.51], [-0.02, 4.82, 28.89], [-2.07, 3.6, 57.06], [2.09, 6.0, 55.24], [0.01, 4.8, 53.06], [-2.08, 3.59, 51.36], [2.09, 6.0, 49.65], [0.01, 4.8, 47.48], [-2.08, 3.6, 45.65], [0.01, 2.4, 42.36], [0.01, 4.8, 40.53], [-2.08, 3.6, 38.36], [-2.08, 6.0, 36.65], [0.02, 4.79, 34.94], [-2.07, 3.6, 32.71], [-2.12, 6.02, 30.93], [2.09, 3.6, 57.06], [-2.07, 6.0, 55.24], [4.17, 4.8, 53.06], [2.09, 3.59, 51.36], [-2.08, 6.0, 49.65], [4.17, 4.8, 47.48], [2.09, 3.6, 45.65], [4.17, 2.4, 42.36], [4.17, 4.8, 40.53], [2.09, 3.6, 38.36], [2.09, 6.0, 36.65], [4.19, 4.77, 34.95], [2.09, 3.59, 32.7], [2.16, 6.02, 30.93], [-4.15, 7.2, 57.06], [4.17, 2.4, 55.24], [2.09, 1.2, 53.06], [-4.16, 7.2, 51.36], [4.17, 2.39, 49.65], [2.09, 1.19, 47.48], [-4.16, 7.2, 45.65], [-2.08, 6.0, 42.36], [2.09, 1.19, 40.53], [-4.16, 7.2, 38.36], [0.01, 2.39, 36.65], [2.12, 1.19, 34.95], [-4.17, 7.21, 32.95], [0.03, 2.32, 30.93], [0.01, 7.2, 57.06], [0.01, 2.4, 55.24], [6.25, 1.2, 53.06], [0.01, 7.2, 51.36], [0.0, 2.39, 49.65], [6.25, 1.19, 47.48], [0.0, 7.2, 45.65], [2.09, 6.0, 42.36], [6.25, 1.19, 40.53], [0.01, 7.2, 38.36], [4.17, 2.39, 36.65], [6.25, 1.19, 34.94], [0.01, 7.19, 32.71], [4.19, 2.38, 30.89]], "largest_force_eV_per_A": 0.015}, "notes_on_the_results": {"warnings": ["Alone, the slab of InP has states deep in its gap, as a face that isn't fully reconstructed does. Its bare levels, the dipole and the work may therefore be far from a real surface's, and so may the line-up where the crystals hardly bond.", "Spin–orbit coupling may close or invert Bi₂GeTe₄'s gap, so its edges may be out by a few tenths of an eV.", "The joined cell has rearranged, moving an atom of In in InP by 2.7 Å, and another search could end elsewhere.", "Alone, the slab of InP has rearranged, moving an atom of In by 2.7 Å, much as in the joined cell. Its bare levels are that slab's, and the work is measured against it.", "The comparison with measurements had no search of the whole zone, and took every spin–orbit shift from r²SCAN, so it doesn't test how the edges of Bi₂GeTe₄ are found here."], "why_null": "Values of valence_offset_eV, conduction_offset_eV, interface_dipole_eV, alignment and other_endings that aren't known to be sound are left out."}, "run_times": ["structure search with the learned potential PET-MAD and D3 (112 atoms): 150 s on 16 vCPUs (Intel Xeon).", "r²SCAN+rVV10 potentials and edges of a bulk crystal in our DFT code, 2 runs (2 to 7 atoms): 7 to 13 s each on 16 vCPUs (AMD EPYC, Intel Xeon).", "HSE06 band edges of a bulk crystal in our DFT code, 2 runs (2 to 7 atoms): 14 to 19 s each on 16 vCPUs (AMD EPYC, Intel Xeon).", "r²SCAN+rVV10 relaxation of a slab in our DFT code, 5 runs (56 to 112 atoms): 39 to 450 s each on 16 vCPUs (AMD EPYC).", "r²SCAN+rVV10 single point of a slab in our DFT code, 5 runs (56 to 112 atoms): 38 to 283 s each on 16 vCPUs (AMD EPYC).", "HSE06 band edges of InP, at listed points and over the zone, in our DFT code (2 atoms): 7 s on 16 vCPUs (AMD EPYC).", "HSE06 band edges of Bi₂GeTe₄, at listed points and over the zone, in our DFT code (7 atoms): 21 s on 16 vCPUs (Intel Xeon).", "HSE06 band edges of Bi₂GeTe₄ over the zone, without and with spin–orbit coupling, each started from r²SCAN, in our DFT code (7 atoms): 93 s on 16 vCPUs (Intel Xeon)."]}